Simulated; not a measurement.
{"series": "Clusters of 3 atoms on monolayer WSe₂", "what_changes": "the metal", "about": "These values are gathered from the members' own records, and the series may have further members that aren't given here. A pair of members is compared in the methods that have both. The methods disagree on it if two put it in opposite orders, each by more than any stated margin, and it's otherwise too close to tell if one is within that margin. Signs are counted likewise. A percentage is null where the mean size is within the margin. Agreement between methods doesn't show that they're right.", "quantities": [{"quantity": "heaped less flat, for the whole cluster (positive if flat is lower), in eV", "methods_and_checks": ["Slab DFT in our DFT code, on the lowest flat and heaped clusters that a search with learned potentials and DFT found. Each semilocal method relaxed those, and any hybrid's or VASP's values are single points. A positive binding is a gain. One that breaks or much stretches a bond of the slab counts as reacted, and is used only where no other was found, or where most clusters react. A cluster is heaped if an atom sits on top of others, or stands over 1.2 Å above one and clearly further from the slab, so an upright one counts. Any other is called flat, and can be tilted, puckered or even three-dimensional. Either may be a saddle. This method missed our own marks against measurements. In r²SCAN+rVV10, dimers' binding on metals had a median error of 47% (0.09 eV; always guessing the measured median gives 34%), too strong in 6 of 14, with the right sign in 10 of 11 changes over 0.1 eV. Lone atoms' binding, nearly all on metals, had a median error of 26% (0.53 eV; always guessing the measured median gives 15%), too strong in 21 of 26, with the right sign in 48 of 62 changes over 0.1 eV. Whether the flat cluster of six is the lower gave the observed wetting in 50 of 59 pairs, and wrongly said 'wets' in 9 and 'does not wet' in 0, while guessing that metals alone are wetted gets 50. No nitride, silica or passivated face was among these. The search can miss a form's lowest cluster, and the slab, its mesh or a sheet's cell can be too small. A search of twice the effort from another seed, on 25 random pairs whose surface mostly stays intact, ended over 0.1 eV lower for 8 of 129 structures and as much higher for 1 (by at most 1.2 eV, or 11% of that one's binding against free atoms). It found 6 forms that the first hadn't, and missed 3. With a denser mesh (and a metal one layer thicker) or a wider sheet, the binding per atom of 12 clusters of four against free atoms moved by at most 0.09 eV (2%). Heaped less flat moved by at most 0.11 eV (10% of its mean size), but for one case whose new search missed the lowest heap, by 2.0 eV."], "members": [{"member": "Ag", "r²SCAN+rVV10": -0.21, "PBEsol": -0.28}, {"member": "Al", "note": "Its own record lists doubts.", "r²SCAN+rVV10": 0.16, "PBEsol": 0.15, "rev-vdW-DF2": 0.22}, {"member": "Bi", "note": "Its own record lists doubts.", "r²SCAN+rVV10": 0.22, "PBEsol": 0.22, "rev-vdW-DF2": 0.26}, {"member": "Co", "note": "A reacted structure lies 3.0 eV lower in r²SCAN+rVV10. Its own record lists doubts.", "r²SCAN+rVV10": -0.73, "PBEsol": -0.76, "rev-vdW-DF2": -0.6}, {"member": "Cu", "note": "Its own record lists doubts.", "r²SCAN+rVV10": -0.24, "PBEsol": -0.35, "rev-vdW-DF2": -0.23}, {"member": "Fe", "note": "Its flat form's atoms differ in height by 1.4 Å, so that form isn't a level layer. Its own record lists doubts.", "r²SCAN+rVV10": -0.07, "PBEsol": -0.12}, {"member": "In", "r²SCAN+rVV10": 0.3, "PBEsol": 0.31, "rev-vdW-DF2": 0.33}, {"member": "Ir", "note": "Its flat form's atoms differ in height by 1.0 Å, so that form isn't a level layer. Its own record lists doubts.", "r²SCAN+rVV10": -0.66, "PBEsol": -0.48, "rev-vdW-DF2": -0.57}, {"member": "Mg", "note": "Its heaped form is an upright chain, and not a compact mound. Its own record lists doubts.", "r²SCAN+rVV10": 0.96, "PBEsol": 1.03, "rev-vdW-DF2": 0.85}, {"member": "Mn", "note": "Its own record lists doubts.", "r²SCAN+rVV10": 0.21, "PBEsol": -0.36, "rev-vdW-DF2": -0.34}, {"member": "Mo", "note": "Its flat form's atoms differ in height by 1.1 Å, so that form isn't a level layer. Its own record lists doubts.", "r²SCAN+rVV10": -0.16, "PBEsol": -0.08}, {"member": "Nb", "note": "Its own record lists doubts.", "r²SCAN+rVV10": 0.58}, {"member": "Ni", "note": "Its flat form's atoms differ in height by 1.4 Å, so that form isn't a level layer. A reacted structure lies 1.6 eV lower in r²SCAN+rVV10. Its own record lists doubts.", "r²SCAN+rVV10": 0.52, "rev-vdW-DF2": 0.55}, {"member": "Pd", "note": "Its own record lists doubts.", "PBEsol": 1.08, "rev-vdW-DF2": 0.82}, {"member": "Pt", "note": "Its own record lists doubts.", "r²SCAN+rVV10": -0.69, "PBEsol": -0.69, "rev-vdW-DF2": -0.75}, {"member": "Re", "note": "A reacted structure lies 3.1 eV lower in r²SCAN+rVV10. Its own record lists doubts.", "r²SCAN+rVV10": -0.73, "PBEsol": -1.21, "rev-vdW-DF2": -1.12}, {"member": "Ru", "note": "Its flat form's atoms differ in height by 1.1 Å, so that form isn't a level layer. Its own record lists doubts.", "r²SCAN+rVV10": -0.21, "PBEsol": -0.6, "rev-vdW-DF2": -0.47}, {"member": "Sb", "note": "Its own record lists doubts.", "r²SCAN+rVV10": 0.2}, {"member": "Sn", "note": "Its own record lists doubts.", "r²SCAN+rVV10": 0.19, "PBEsol": 0.04, "rev-vdW-DF2": 0.05}, {"member": "Ta", "note": "Its own record lists doubts.", "r²SCAN+rVV10": 0.82, "PBEsol": 0.98, "rev-vdW-DF2": 0.72}, {"member": "Ti", "note": "A reacted structure lies 3.3 eV lower in r²SCAN+rVV10. Its own record lists doubts.", "r²SCAN+rVV10": 1.95, "PBEsol": 2.52, "rev-vdW-DF2": 2.0}, {"member": "W", "note": "Its own record lists doubts.", "r²SCAN+rVV10": 0.09, "PBEsol": 0.01, "rev-vdW-DF2": 0.14}]}, {"quantity": "binding per atom, against lone adatoms, in eV", "methods_and_checks": ["Slab DFT in our DFT code, on the lowest flat and heaped clusters that a search with learned potentials and DFT found. Each semilocal method relaxed those, and any hybrid's or VASP's values are single points. A positive binding is a gain. One that breaks or much stretches a bond of the slab counts as reacted, and is used only where no other was found, or where most clusters react. A cluster is heaped if an atom sits on top of others, or stands over 1.2 Å above one and clearly further from the slab, so an upright one counts. Any other is called flat, and can be tilted, puckered or even three-dimensional. Either may be a saddle. This method missed our own marks against measurements. In r²SCAN+rVV10, dimers' binding on metals had a median error of 47% (0.09 eV; always guessing the measured median gives 34%), too strong in 6 of 14, with the right sign in 10 of 11 changes over 0.1 eV. Lone atoms' binding, nearly all on metals, had a median error of 26% (0.53 eV; always guessing the measured median gives 15%), too strong in 21 of 26, with the right sign in 48 of 62 changes over 0.1 eV. Whether the flat cluster of six is the lower gave the observed wetting in 50 of 59 pairs, and wrongly said 'wets' in 9 and 'does not wet' in 0, while guessing that metals alone are wetted gets 50. No nitride, silica or passivated face was among these. The search can miss a form's lowest cluster, and the slab, its mesh or a sheet's cell can be too small. A search of twice the effort from another seed, on 25 random pairs whose surface mostly stays intact, ended over 0.1 eV lower for 8 of 129 structures and as much higher for 1 (by at most 1.2 eV, or 11% of that one's binding against free atoms). It found 6 forms that the first hadn't, and missed 3. With a denser mesh (and a metal one layer thicker) or a wider sheet, the binding per atom of 12 clusters of four against free atoms moved by at most 0.09 eV (2%). Heaped less flat moved by at most 0.11 eV (10% of its mean size), but for one case whose new search missed the lowest heap, by 2.0 eV."], "members": [{"member": "Ag", "r²SCAN+rVV10": 0.76, "PBEsol": 0.77, "rev-vdW-DF2": 0.72}, {"member": "Al", "note": "Its own record lists doubts.", "r²SCAN+rVV10": 0.72, "PBEsol": 0.59, "rev-vdW-DF2": 0.55}, {"member": "Au", "r²SCAN+rVV10": 1.05, "PBEsol": 1.0, "rev-vdW-DF2": 0.95}, {"member": "Bi", "note": "Its own record lists doubts.", "r²SCAN+rVV10": 1.4, "PBEsol": 1.74, "rev-vdW-DF2": 1.63}, {"member": "Co", "note": "A reacted structure lies 3.0 eV lower in r²SCAN+rVV10. Its own record lists doubts.", "r²SCAN+rVV10": 0.6, "PBEsol": 0.39, "rev-vdW-DF2": 0.53}, {"member": "Cu", "note": "Its own record lists doubts.", "r²SCAN+rVV10": 0.72, "PBEsol": 0.7, "rev-vdW-DF2": 0.76}, {"member": "Fe", "note": "Its flat form's atoms differ in height by 1.4 Å, so that form isn't a level layer. Its own record lists doubts.", "r²SCAN+rVV10": 0.78, "PBEsol": 0.75, "rev-vdW-DF2": 0.87}, {"member": "In", "r²SCAN+rVV10": 0.51, "PBEsol": 0.5, "rev-vdW-DF2": 0.43}, {"member": "Ir", "note": "Its flat form's atoms differ in height by 1.0 Å, so that form isn't a level layer. Its own record lists doubts.", "r²SCAN+rVV10": 1.24, "PBEsol": 1.1, "rev-vdW-DF2": 1.22}, {"member": "Mg", "note": "Its heaped form is an upright chain, and not a compact mound. Its own record lists doubts.", "r²SCAN+rVV10": 0.36, "PBEsol": 0.36, "rev-vdW-DF2": 0.23}, {"member": "Mn", "note": "Its own record lists doubts.", "r²SCAN+rVV10": 0.77}, {"member": "Mo", "note": "Its flat form's atoms differ in height by 1.1 Å, so that form isn't a level layer. Its own record lists doubts.", "r²SCAN+rVV10": 1.46}, {"member": "Nb", "note": "Its own record lists doubts.", "r²SCAN+rVV10": 1.73}, {"member": "Ni", "note": "Its flat form's atoms differ in height by 1.4 Å, so that form isn't a level layer. A reacted structure lies 1.6 eV lower in r²SCAN+rVV10. Its own record lists doubts.", "r²SCAN+rVV10": 0.14, "PBEsol": 0.09, "rev-vdW-DF2": 0.12}, {"member": "Pd", "note": "Its own record lists doubts.", "r²SCAN+rVV10": 0.23, "PBEsol": 0.2, "rev-vdW-DF2": 0.23}, {"member": "Pt", "note": "Its own record lists doubts.", "r²SCAN+rVV10": 0.8, "PBEsol": 0.59, "rev-vdW-DF2": 0.77}, {"member": "Re", "note": "A reacted structure lies 3.1 eV lower in r²SCAN+rVV10. Its own record lists doubts.", "r²SCAN+rVV10": 2.48, "PBEsol": 2.66, "rev-vdW-DF2": 2.74}, {"member": "Ru", "note": "Its flat form's atoms differ in height by 1.1 Å, so that form isn't a level layer. Its own record lists doubts.", "r²SCAN+rVV10": 0.84, "PBEsol": 1.02, "rev-vdW-DF2": 1.06}, {"member": "Sb", "note": "Its own record lists doubts.", "r²SCAN+rVV10": 1.68, "PBEsol": 1.93, "rev-vdW-DF2": 1.8}, {"member": "Sn", "note": "Its own record lists doubts.", "r²SCAN+rVV10": 1.19, "PBEsol": 1.35, "rev-vdW-DF2": 1.21}, {"member": "Ta", "note": "Its own record lists doubts.", "r²SCAN+rVV10": 2.25}, {"member": "Ti", "note": "A reacted structure lies 3.3 eV lower in r²SCAN+rVV10. Its own record lists doubts.", "r²SCAN+rVV10": 1.11}, {"member": "W", "note": "Its own record lists doubts.", "r²SCAN+rVV10": 2.36}, {"member": "Zn", "note": "Its own record lists doubts.", "r²SCAN+rVV10": 0.25, "PBEsol": 0.28, "rev-vdW-DF2": 0.12}]}, {"quantity": "energy per atom over the bulk metal, in eV", "methods_and_checks": ["Slab DFT in our DFT code, on the lowest flat and heaped clusters that a search with learned potentials and DFT found. Each semilocal method relaxed those, and any hybrid's or VASP's values are single points. A positive binding is a gain. One that breaks or much stretches a bond of the slab counts as reacted, and is used only where no other was found, or where most clusters react. A cluster is heaped if an atom sits on top of others, or stands over 1.2 Å above one and clearly further from the slab, so an upright one counts. Any other is called flat, and can be tilted, puckered or even three-dimensional. Either may be a saddle. This method missed our own marks against measurements. In r²SCAN+rVV10, dimers' binding on metals had a median error of 47% (0.09 eV; always guessing the measured median gives 34%), too strong in 6 of 14, with the right sign in 10 of 11 changes over 0.1 eV. Lone atoms' binding, nearly all on metals, had a median error of 26% (0.53 eV; always guessing the measured median gives 15%), too strong in 21 of 26, with the right sign in 48 of 62 changes over 0.1 eV. Whether the flat cluster of six is the lower gave the observed wetting in 50 of 59 pairs, and wrongly said 'wets' in 9 and 'does not wet' in 0, while guessing that metals alone are wetted gets 50. No nitride, silica or passivated face was among these. The search can miss a form's lowest cluster, and the slab, its mesh or a sheet's cell can be too small. A search of twice the effort from another seed, on 25 random pairs whose surface mostly stays intact, ended over 0.1 eV lower for 8 of 129 structures and as much higher for 1 (by at most 1.2 eV, or 11% of that one's binding against free atoms). It found 6 forms that the first hadn't, and missed 3. With a denser mesh (and a metal one layer thicker) or a wider sheet, the binding per atom of 12 clusters of four against free atoms moved by at most 0.09 eV (2%). Heaped less flat moved by at most 0.11 eV (10% of its mean size), but for one case whose new search missed the lowest heap, by 2.0 eV."], "members": [{"member": "Ag", "r²SCAN+rVV10": 1.7, "PBEsol": 1.62, "rev-vdW-DF2": 1.46}, {"member": "Al", "note": "Its own record lists doubts.", "r²SCAN+rVV10": 2.01, "PBEsol": 1.97, "rev-vdW-DF2": 1.72}, {"member": "Au", "r²SCAN+rVV10": 1.82, "PBEsol": 1.72, "rev-vdW-DF2": 1.56}, {"member": "Co", "note": "A reacted structure lies 3.0 eV lower in r²SCAN+rVV10. Its own record lists doubts.", "PBEsol": 2.72, "rev-vdW-DF2": 2.56}, {"member": "Cu", "note": "Its own record lists doubts.", "r²SCAN+rVV10": 2.09, "PBEsol": 1.99, "rev-vdW-DF2": 1.83}, {"member": "Fe", "note": "Its flat form's atoms differ in height by 1.4 Å, so that form isn't a level layer. Its own record lists doubts.", "r²SCAN+rVV10": 2.83, "PBEsol": 2.79, "rev-vdW-DF2": 2.62}, {"member": "Ir", "note": "Its flat form's atoms differ in height by 1.0 Å, so that form isn't a level layer. Its own record lists doubts.", "r²SCAN+rVV10": 3.8, "PBEsol": 3.82, "rev-vdW-DF2": 3.65}, {"member": "Mg", "note": "Its heaped form is an upright chain, and not a compact mound. Its own record lists doubts.", "r²SCAN+rVV10": 1.19, "PBEsol": 1.06}, {"member": "Mo", "note": "Its flat form's atoms differ in height by 1.1 Å, so that form isn't a level layer. Its own record lists doubts.", "r²SCAN+rVV10": 3.81, "PBEsol": 3.79, "rev-vdW-DF2": 3.63}, {"member": "Nb", "note": "Its own record lists doubts.", "r²SCAN+rVV10": 3.35, "PBEsol": 3.27, "rev-vdW-DF2": 3.24}, {"member": "Ni", "note": "Its flat form's atoms differ in height by 1.4 Å, so that form isn't a level layer. A reacted structure lies 1.6 eV lower in r²SCAN+rVV10. Its own record lists doubts.", "PBEsol": 1.98, "rev-vdW-DF2": 1.97}, {"member": "Pd", "note": "Its own record lists doubts.", "r²SCAN+rVV10": 1.96, "PBEsol": 1.85, "rev-vdW-DF2": 1.83}, {"member": "Pt", "note": "Its own record lists doubts.", "r²SCAN+rVV10": 2.64, "PBEsol": 2.65, "rev-vdW-DF2": 2.46}, {"member": "Re", "note": "A reacted structure lies 3.1 eV lower in r²SCAN+rVV10. Its own record lists doubts.", "r²SCAN+rVV10": 4.68, "PBEsol": 4.61, "rev-vdW-DF2": 4.4}, {"member": "Ru", "note": "Its flat form's atoms differ in height by 1.1 Å, so that form isn't a level layer. Its own record lists doubts.", "r²SCAN+rVV10": 3.67, "PBEsol": 3.68, "rev-vdW-DF2": 3.58}, {"member": "Ta", "note": "Its own record lists doubts.", "r²SCAN+rVV10": 4.07, "PBEsol": 3.89, "rev-vdW-DF2": 3.83}, {"member": "Ti", "note": "A reacted structure lies 3.3 eV lower in r²SCAN+rVV10. Its own record lists doubts.", "r²SCAN+rVV10": 2.23, "rev-vdW-DF2": 2.12}, {"member": "W", "note": "Its own record lists doubts.", "r²SCAN+rVV10": 4.81, "PBEsol": 4.69, "rev-vdW-DF2": 4.44}, {"member": "Zn", "note": "Its own record lists doubts.", "r²SCAN+rVV10": 1.25, "PBEsol": 1.16, "rev-vdW-DF2": 0.84}]}]}